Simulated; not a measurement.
{"series": "The cleavage of fcc crystals on (1 1 1), with He between sites, 1 in 4 cells", "what_changes": "the crystal", "about": "These values are gathered from the members' own records, and the series may have further members that aren't given here. A pair of members is compared in the methods that have both. The methods disagree on it if two put it in opposite orders, each by more than any stated margin, and it's otherwise too close to tell if one is within that margin. Signs are counted likewise. A percentage is null where the mean size is within the margin. Agreement between methods doesn't show that they're right.", "quantities": [{"quantity": "the change in the relaxed work of separation, in eV for each guest", "methods_and_checks": ["The work of separation is the energy to part the crystal at a cut, per unit area, and so is the sum of the two new faces' energies. The rigid one moves the two sides apart with no atom relaxed, and the traction is its slope with the opening. The relaxed work's change for each guest is the guest's energy on the new face less that in the crystal, which is the segregation energy in Rice and Wang's theory of embrittlement. A negative one weakens the crystal. The number of guests is fixed, as in a fast fracture, and every cell is neutral. r²SCAN relaxed a member in VASP 6.6.1 (a patched build), and any other functional is a single point on its structures, strained to its own lattice but for HSE06 and r²SCAN+rVV10. Values of this sort haven't been checked against measurements."], "members": [{"member": "Al", "note": "The parted crystal is nearly as low as the guests' form in the crystal, or lower. So that form is probably only metastable, and a crack with the guests on its faces, which wasn't searched, may lie lower. The guest has left the face and is nearly free. The forces there are under the relaxation's tolerance, so its height means little.", "r2SCAN": -3.71, "PBEsol": -3.42, "RPBE": -3.38, "r2SCAN+rVV10": -3.75}, {"member": "Cu", "note": "The parted crystal is nearly as low as the guests' form in the crystal, or lower. So that form is probably only metastable, and a crack with the guests on its faces, which wasn't searched, may lie lower. The guest has left the face and is nearly free. The forces there are under the relaxation's tolerance, so its height means little.", "r2SCAN": -4.17, "PBEsol": -4.16, "RPBE": -3.96, "r2SCAN+rVV10": -4.24}, {"member": "Rh", "note": "From either of two starts, a single point for PBEsol's value kept under half the moments of the state that it repeats, so it may be another magnetic state's. From either of two starts, a single point for RPBE's value kept under half the moments of the state that it repeats, so it may be another magnetic state's. r²SCAN gave the host's atoms at the faces moments of up to 0.56 μB, though the crystal isn't a magnet. It tends to overstate metals' magnetism. The guest has left the face and is nearly free. The forces there are under the relaxation's tolerance, so its height means little.", "r2SCAN": -5.1, "PBEsol": -5.09, "RPBE": -5.15, "r2SCAN+rVV10": -5.13}, {"member": "Ir", "note": "The guest has left the face and is nearly free. The forces there are under the relaxation's tolerance, so its height means little.", "r2SCAN": -6.55, "PBEsol": -6.42, "RPBE": -6.51, "r2SCAN+rVV10": -6.61}], "agreement": {"margin": 0.03, "all methods": {"on_each_member's_sign": {"agree": 4, "disagree": 0}, "on_each_pair's_order": {"agree": 6, "disagree": 0}}, "PBEsol against r2SCAN": {"on_each_member's_sign": {"agree": 4, "disagree": 0}, "on_each_pair's_order": {"agree": 6, "disagree": 0}, "mean_difference": 0.11, "mean_absolute_difference_as_percent_of_the_mean_size": 2.3, "mean_absolute_difference_in_changes_between_members_as_percent_of_their_mean_size": 10.2}, "RPBE against r2SCAN": {"on_each_member's_sign": {"agree": 4, "disagree": 0}, "on_each_pair's_order": {"agree": 6, "disagree": 0}, "mean_difference": 0.132, "mean_absolute_difference_as_percent_of_the_mean_size": 3.2, "mean_absolute_difference_in_changes_between_members_as_percent_of_their_mean_size": 13.9}, "r2SCAN+rVV10 against r2SCAN": {"on_each_member's_sign": {"agree": 4, "disagree": 0}, "on_each_pair's_order": {"agree": 6, "disagree": 0}, "mean_difference": -0.05, "mean_absolute_difference_as_percent_of_the_mean_size": 1.0, "mean_absolute_difference_in_changes_between_members_as_percent_of_their_mean_size": 1.5}}}, {"quantity": "the change in the peak of the rigid traction, in per cent", "methods_and_checks": ["The work of separation is the energy to part the crystal at a cut, per unit area, and so is the sum of the two new faces' energies. The rigid one moves the two sides apart with no atom relaxed, and the traction is its slope with the opening. The relaxed work's change for each guest is the guest's energy on the new face less that in the crystal, which is the segregation energy in Rice and Wang's theory of embrittlement. A negative one weakens the crystal. The number of guests is fixed, as in a fast fracture, and every cell is neutral. r²SCAN relaxed a member in VASP 6.6.1 (a patched build), and any other functional is a single point on its structures, strained to its own lattice but for HSE06 and r²SCAN+rVV10. Values of this sort haven't been checked against measurements."], "members": [{"member": "Al", "note": "The parted crystal is nearly as low as the guests' form in the crystal, or lower. So that form is probably only metastable, and a crack with the guests on its faces, which wasn't searched, may lie lower. The guest has left the face and is nearly free. The forces there are under the relaxation's tolerance, so its height means little.", "r2SCAN": -76.0, "PBEsol": -65.6, "RPBE": -78.5, "r2SCAN+rVV10": -72.2}, {"member": "Cu", "note": "The parted crystal is nearly as low as the guests' form in the crystal, or lower. So that form is probably only metastable, and a crack with the guests on its faces, which wasn't searched, may lie lower. The guest has left the face and is nearly free. The forces there are under the relaxation's tolerance, so its height means little.", "r2SCAN": -61.9, "PBEsol": -58.6, "RPBE": -70.0, "r2SCAN+rVV10": -57.9}, {"member": "Rh", "note": "From either of two starts, a single point for PBEsol's value kept under half the moments of the state that it repeats, so it may be another magnetic state's. From either of two starts, a single point for RPBE's value kept under half the moments of the state that it repeats, so it may be another magnetic state's. r²SCAN gave the host's atoms at the faces moments of up to 0.56 μB, though the crystal isn't a magnet. It tends to overstate metals' magnetism. The guest has left the face and is nearly free. The forces there are under the relaxation's tolerance, so its height means little.", "r2SCAN": -51.1, "PBEsol": -46.7, "RPBE": -55.8, "r2SCAN+rVV10": -47.7}, {"member": "Ir", "note": "The guest has left the face and is nearly free. The forces there are under the relaxation's tolerance, so its height means little.", "r2SCAN": -47.6, "PBEsol": -43.4, "RPBE": -50.5, "r2SCAN+rVV10": -45.0}], "agreement": {"margin": 1.0, "all methods": {"on_each_member's_sign": {"agree": 4, "disagree": 0}, "on_each_pair's_order": {"agree": 6, "disagree": 0}}, "PBEsol against r2SCAN": {"on_each_member's_sign": {"agree": 4, "disagree": 0}, "on_each_pair's_order": {"agree": 6, "disagree": 0}, "mean_difference": 5.58, "mean_absolute_difference_as_percent_of_the_mean_size": 9.4, "mean_absolute_difference_in_changes_between_members_as_percent_of_their_mean_size": 22.4}, "RPBE against r2SCAN": {"on_each_member's_sign": {"agree": 4, "disagree": 0}, "on_each_pair's_order": {"agree": 6, "disagree": 0}, "mean_difference": -4.55, "mean_absolute_difference_as_percent_of_the_mean_size": 7.7, "mean_absolute_difference_in_changes_between_members_as_percent_of_their_mean_size": 19.4}, "r2SCAN+rVV10 against r2SCAN": {"on_each_member's_sign": {"agree": 4, "disagree": 0}, "on_each_pair's_order": {"agree": 6, "disagree": 0}, "mean_difference": 3.45, "mean_absolute_difference_as_percent_of_the_mean_size": 5.8, "mean_absolute_difference_in_changes_between_members_as_percent_of_their_mean_size": 4.8}}}]}